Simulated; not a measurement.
{"series": "Adsorption of Si2H6 on layered materials", "what_changes": "the material", "about": "These values are gathered from the members' own records, and the series may have further members that aren't given here. A pair of members is compared in the methods that have both. The methods disagree on it if two put it in opposite orders, each by more than any stated margin, and it's otherwise too close to tell if one is within that margin. Signs are counted likewise. A percentage is null where the mean size is within the margin. Agreement between methods doesn't show that they're right.", "quantities": [{"quantity": "adsorption energy, in eV", "methods_and_checks": ["Plane-wave PAW DFT, with one adsorbate in a periodic slab's cell. A learned potential proposed the poses, r²SCAN+rVV10 relaxed the best, and the other functionals took its lowest structure, which they relaxed again on metals and left as it was elsewhere, so another form may be lower in them. Each value is for the lowest structure found in which the adsorbate stays whole, counted from the clean slab and the free adsorbate, and is negative for binding. A member that reacted in every start, or in effect in its lowest structure, is missing. Reactions weren't searched for and no barrier was calculated, so a member with no remark on a lower product may be only metastable too. Members can also differ in their cell, as each one's coverage shows, and unlike surfaces in their slab's thickness and in how fully they're ended."], "members": [{"member": "a free sheet of graphene", "note": "0.8 per nm²; no bond to the surface; its class is unchecked against measurements", "r²SCAN+rVV10": -0.28, "rev-vdW-DF2": -0.29, "RPBE-D3": -0.27}, {"member": "a free monolayer of h-BN", "note": "0.7 per nm²; no bond to the surface; its class is unchecked against measurements", "r²SCAN+rVV10": -0.28, "rev-vdW-DF2": -0.28, "RPBE-D3": -0.27, "HSE06-D3": -0.35, "ωB97M-V": -0.35}, {"member": "a free monolayer of MoS₂", "note": "0.7 per nm²; no bond to the surface; its class is unchecked against measurements", "r²SCAN+rVV10": -0.27, "rev-vdW-DF2": -0.3, "RPBE-D3": -0.35, "HSE06-D3": -0.51, "ωB97M-V": -0.38}, {"member": "a free monolayer of WS₂", "note": "0.7 per nm²; no bond to the surface; its class is unchecked against measurements", "r²SCAN+rVV10": -0.27, "rev-vdW-DF2": -0.29, "RPBE-D3": -0.36, "HSE06-D3": -0.53, "ωB97M-V": -0.38}, {"member": "a free monolayer of WSe₂", "note": "0.7 per nm²; no bond to the surface; its class is unchecked against measurements", "r²SCAN+rVV10": -0.28, "rev-vdW-DF2": -0.28, "RPBE-D3": -0.38, "HSE06-D3": -0.55, "ωB97M-V": -0.39}], "agreement": {"margin": 0.05, "all methods": {"on_each_member's_sign": {"agree": 5, "disagree": 0}, "on_each_pair's_order": {"agree": 0, "disagree": 0, "too_close_to_tell": 10}}, "rev-vdW-DF2 against r²SCAN+rVV10": {"on_each_member's_sign": {"agree": 5, "disagree": 0}, "on_each_pair's_order": {"agree": 0, "disagree": 0, "too_close_to_tell": 10}, "mean_difference": -0.012, "mean_absolute_difference_as_percent_of_the_mean_size": 4.3, "mean_absolute_difference_in_changes_between_members_as_percent_of_their_mean_size": null}, "RPBE-D3 against r²SCAN+rVV10": {"on_each_member's_sign": {"agree": 5, "disagree": 0}, "on_each_pair's_order": {"agree": 0, "disagree": 0, "too_close_to_tell": 10}, "mean_difference": -0.05, "mean_absolute_difference_as_percent_of_the_mean_size": 21.0, "mean_absolute_difference_in_changes_between_members_as_percent_of_their_mean_size": null}, "HSE06-D3 against r²SCAN+rVV10": {"on_each_member's_sign": {"agree": 4, "disagree": 0}, "on_each_pair's_order": {"agree": 0, "disagree": 0, "too_close_to_tell": 6}, "mean_difference": -0.21, "mean_absolute_difference_as_percent_of_the_mean_size": 76.4, "mean_absolute_difference_in_changes_between_members_as_percent_of_their_mean_size": null}, "ωB97M-V against r²SCAN+rVV10": {"on_each_member's_sign": {"agree": 4, "disagree": 0}, "on_each_pair's_order": {"agree": 0, "disagree": 0, "too_close_to_tell": 6}, "mean_difference": -0.1, "mean_absolute_difference_as_percent_of_the_mean_size": 36.4, "mean_absolute_difference_in_changes_between_members_as_percent_of_their_mean_size": null}}}]}